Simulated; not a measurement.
{"formula": "CuSiAsS", "space_group": "R3m", "property": "effective masses", "method": {"name": "r²SCAN without spin–orbit coupling or phonons, as the bare bands' conductivity masses, averaged over each edge's carriers at 300 K", "program": "The DFT code and BoltzTraP2 26.3.1"}, "notes": ["A carrier's mass is the harmonic mean over directions.", "The distance to the next band is the least at one k-point, among the states within 0.1 eV of the edge.", "Spin–orbit coupling splits a degenerate valence top, and can make the holes' density-of-states mass lighter.", "Coordinates of k are in the reciprocal axes of the conventional cell.", "The remaining notes are on the crystal's structure and ground state.", "r²SCAN puts Cu's and Ag's filled d levels too high, so such a compound's gap is typically 0.6 to 1.1 eV too narrow, and can close."], "caution": "Some of these results are doubtful; see the notes after them.", "values": {"electron_mass_mₑ": 0.28, "electron_masses_by_direction_mₑ": {"in the ab plane": 0.23, "along c": 0.48}, "electron_density_of_states_mass_mₑ": 0.91, "effective_density_of_conduction_states_at_300_K_per_cm3": 2.2e+19, "conduction_bottom_at": "zone-boundary point k = (0, 0.5, 1)", "distance_to_the_next_conduction_band_eV": 0.72, "hole_mass_mₑ": 0.58, "hole_masses_by_direction_mₑ": {"in the ab plane": 0.45, "along c": 1.4}, "hole_density_of_states_mass_mₑ": 1.4, "effective_density_of_valence_states_at_300_K_per_cm3": 4.1e+19, "valence_top_at": "Γ", "distance_to_the_next_valence_band_eV": 0.0}, "structure": {"cell": {"a": 3.774, "c": 18.502}, "sites": [["Cu", "3a", 0, 0, 0], ["Si", "3a", 0, 0, 0.4824], ["As", "3a", 0, 0, 0.8708], ["S", "3a", 0, 0, 0.3686]], "relaxed_in": "r²SCAN", "starting_structure": "a guess, made by putting other elements into another crystal's structure, and relaxing or resizing it with learned potentials"}, "ground_state": {"method": "r²SCAN", "program": "dft", "energy_above_hull_meV_per_atom": 0, "magnetic_order": "none"}, "notes_on_the_results": {"notes": ["Two bands meet at the valence top.", "The gap of these bands, 0.39 eV, is well under HSE06's with spin–orbit coupling, 0.99, so a light band's mass is probably too light."], "on_the_method": {"known_error": "These bands' gap is far from HSE06's, which our tests don't cover, and a light band's mass can then be off by a factor of two or more."}}, "run_times": {"this_property": ["r²SCAN single point with band energies, 5 runs (4 atoms, 256 k-points): from 8 s (bands at 256 k-points) to 17 s (bands at 320 k-points) on 4 vCPUs, summing to 67 s.", "BoltzTraP2, band interpolation and Boltzmann transport (4 atoms, 3 bands, 605 irreducible k-points): 11 s on 4 vCPUs (AMD EPYC).", "Together these used 5.2 vCPU-minutes."]}}